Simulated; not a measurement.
{"formula": "Sr3CaTa2O9", "space_group": "P2_1/c", "property": "Bader charges", "method": {"name": "r²SCAN, with Bader's analysis of the density", "program": "our DFT code", "known_error": "In our tests on over 100 crystals, our DFT code's and VASP's mean charges of an element differed by 0.01 e in the median, and by about 0.3 e at most, in perchlorates, where our DFT code's match a calculation with all the electrons."}, "notes": ["Sites are numbered by element in the order of the structure's list, and are given only where an element's atoms differ by 0.05 e or more.", "A Bader charge is not an oxidation state: in a salt it's usually smaller, and in an alloy it also counts how the atoms share the space.", "Our own script averages the atoms' charges, and gives any maximum of the density on a bond between two like atoms of a non-metal or metalloid to those atoms.", "The values leave out spin–orbit coupling.", "The remaining notes are on the crystal's structure and ground state.", "In a wide-gap oxide of Ti, V, Nb, Ta, Mo or W, the gap in r²SCAN is typically 0 to 15% below the measured edge of absorption, by our tests."], "structure": {"cell": {"a": 14.228, "b": 5.806, "c": 9.969, "beta": 90.19}, "sites": [["Sr", "4e", 0.0831, 0.0373, 0.3354], ["Sr", "4e", 0.2522, 0.5313, 0.508], ["Sr", "4e", 0.4114, 0.0327, 0.6672], ["Ca", "2a", 0, 0, 0], ["Ca", "2b", 0.5, 0, 0], ["Ta", "4e", 0.1645, 0.5052, 0.1719], ["Ta", "4e", 0.3348, 0.0037, 0.3388], ["O", "4e", 0.0663, 0.1891, 0.6035], ["O", "4e", 0.093, 0.7225, 0.6342], ["O", "4e", 0.1193, 0.0231, 0.8517], ["O", "4e", 0.2267, 0.5153, 0.9837], ["O", "4e", 0.2509, 0.2184, 0.2186], ["O", "4e", 0.273, 0.7231, 0.2408], ["O", "4e", 0.3797, 0.2277, 0.9304], ["O", "4e", 0.4043, 0.6989, 0.9536], ["O", "4e", 0.4333, 0.0203, 0.2082]], "relaxed_in": "r²SCAN", "starting_structure": "a guess, made by putting other elements into another crystal's structure, and relaxing or resizing it with learned potentials"}, "values": {"mean_charges_e": {"Sr": 1.63, "Ca": 1.57, "Ta": 2.97, "O": -1.38}, "charges_of_unlike_sites_e": {"O1": -1.37, "O2": -1.36, "O3": -1.36, "O4": -1.4, "O5": -1.41, "O6": -1.41, "O7": -1.36, "O8": -1.36, "O9": -1.37}, "mean_basin_volumes_Å3": {"Sr": 16.4, "Ca": 10.8, "Ta": 9.1, "O": 14.2}}, "ground_state": {"method": "r²SCAN", "program": "our DFT code", "energy_above_hull_meV_per_atom": 0, "magnetic_order": "none"}, "run_times": {"this_property": ["Our DFT code, r²SCAN single point with Bader charges (60 atoms, 48 k-points): 53 s on 16 vCPUs (AMD EPYC)."]}}